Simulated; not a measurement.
{"subject": "a clean grain boundary", "material": "TiN (rock salt)", "boundary": "Σ3 (111)[1-10] symmetric tilt boundary", "method": "Plane-wave PAW DFT in our DFT code, at 0 K, without vibrations or spin–orbit coupling. The cell is a periodic bicrystal of 20 atoms, with two equivalent boundaries about 12 Å apart. r²SCAN relaxed its atoms (to 0.01 eV/Å, from a shaken start in place of the program's test for saddles) and its third vector, with the other two held at r²SCAN's bulk lattice. The boundary's energy is the bicrystal's excess over the perfect crystal, on the same k-points in the plane. The work of separation is the energy to part one boundary into two faces in 4 times its repeat, so it has no plastic work and no larger reconstruction. The faces are as the cut leaves them, and may keep part of the boundary. They may also be rough, or rebuild within that repeat as they relax. r²SCAN relaxed the faces on a coarser mesh, and their energy is on one as fine as the bicrystal's. Wherever its k-points in the plane aren't the bicrystal's, the work counts from a further single point of the bicrystal on them. The values in PBEsol and RPBE are single points on r²SCAN's structures, scaled evenly to each method's own bulk volume. The bicrystal's mesh has 450 k-points, a Gaussian smearing of 0.15 eV is extrapolated to none, and the smooth cutoff's middle is 510 eV in r²SCAN, 480 eV in PBEsol and 480 eV in RPBE. The search for lower electronic states was on for these energies.", "search": "Potentials only proposed the structures. 1,149 trials, many with annealing, varied the grains' slide and the boundary's number of atoms, in repeats of up to 8 coincidence cells, at the crystal's own composition. Most ran on the learned potential NEP89, and the learned potential PET-MAD ranked the best. The first two searches, which were independent, ended on the same energy. No other form came close on the potential, and r²SCAN relaxed this one. The cut is the weaker in r²SCAN of the two weakest that the potential found in 305 trials, in the boundary's own repeat and a larger one. It tried flat and wavy cuts, and others from annealing which side each atom goes to, on a fitted count of broken bonds.", "lab_check": "Our energies of conducting compounds' boundaries have no lab check, as we found no usable measurement.", "our_tests": "These are of samples from all our crystals. Of 62 boundaries searched again, about three times as long and from other seeds, 4 fell by 3 to 5% in energy and no other by over 1%. In 30, grains 1.7 times as thick changed the energy by 1.3% on average (at most 6.5%), and the excess volume by 0.03 Å (10% of its mean). Relaxing 13 again, with no symmetry and the program's own tolerances and test for saddles, left 12 within 0.5%, while one grain of the other transformed. On six, VASP's r²SCAN was within 3% of our DFT code's in the work of separation, and in the energy within 4%, or 0.003 J/m² for a twin of 0.02.", "doubts": ["Its work of separation is an upper bound, as a larger repeat or a further search may find a weaker cut.", "Some of these results are doubtful; see the notes after them."], "geometry": {"relation": "The upper grain is the lower one turned by 180° about the boundary's normal.", "disorientation_deg": 60, "lower_grain's_directions": {"x": "[1-10]", "y": "[11-2]"}, "r²SCAN_lattice_constants_A": [4.232, 4.232, 4.232], "in_series": ["symmetric tilt about [1-10], at 109.5° (the tilt angle, which is 0° on (001))", "symmetric tilt about [11-2], at 180° (the tilt angle, which is 0° on (1-10))", "twist on (111), at 60° (the twist angle)", "the misorientation of the (111) twin, on other planes through [1-10], at 0° (the plane's inclination to (111))"]}, "boundary_energy_J_m2": {"r²SCAN": 0.437, "PBEsol": 0.398, "RPBE": 0.389}, "work_of_separation_J_m2": {"r²SCAN": 5.65, "PBEsol": 5.89, "RPBE": 4.4}, "agreement": "The methods agree on the sign of the boundary's energy, and span 11% of r²SCAN's value. The methods agree on the sign of the work of separation, and span 26% of r²SCAN's value.", "r²SCAN_plain_faces": {"about": "r²SCAN relaxed the perfect crystal's slab, 14 Å thick or more and in its smallest repeat, at the flat cut on this plane that the potential found weakest. Where the grains' planes differ, it's the mean of their two slabs. They weren't rebuilt, and here lie well above the faces that the boundary's own cut leaves. The work to those faces is the work of that cleaving less the boundary's energy.", "work_of_cleaving_the_perfect_crystal_J_m2": 7.12, "work_of_separation_to_those_faces_J_m2": 6.69}, "r²SCAN_form": {"about": "A bond joins unlike atoms within 2.64 Å, so any between like atoms go uncounted. An atom is disturbed if its nearest shells, of twelve or more atoms, lie, as a root mean square, over a tenth of the shortest bond from their places in either grain. A hole's radius is the distance from its middle to the nearest nucleus. Counts are for one boundary.", "excess_volume_A3_per_A2": 0.09, "repeat_in_coincidence_cells": 1, "repeat's_area_A2": 7.8, "the_boundary's_plane_is": "a mirror", "disturbed_atoms_per_nm2": 38.7, "net_bonds_missing_per_nm2": 0.0, "bonds_cut_in_separation_per_nm2": 38.7, "shortest_distances_A": {"bicrystal": {"N–N": 2.59, "N–Ti": 2.1, "Ti–Ti": 2.97}, "bulk": {"N–N": 2.99, "N–Ti": 2.12, "Ti–Ti": 2.99}}, "roomiest_hole's_radius_A": {"bicrystal": 1.84, "bulk": 1.83}}, "r²SCAN_sites": {"about": "The 2 most disturbed of the boundary's unlike sites, and then the bulk's.", "columns": ["element", "height_over_the_boundary_A", "in_each_repeat", "bonds", "shortest_bond_A", "mean_bond_A", "voronoi_volume_A3", "bader_charge_e"], "rows": [["Ti", 0.0, 1, 6, 2.16, 2.16, 10.3, 1.68], ["N", 1.29, 2, 6, 2.1, 2.13, 9.5, -1.8], ["Ti", "bulk", null, 6, 2.12, 2.12, 9.5, 1.83], ["N", "bulk", null, 6, 2.12, 2.12, 9.5, -1.83]]}, "r²SCAN_structure": {"about": "The relaxed bicrystal, in Cartesian Å. One boundary lies at z = 12.31, and the other at about 0.", "cell": [[2.993, 0.0, 0.0], [1.496, 2.592, 0.0], [0.0, 0.0, 24.616]], "atoms": ["Ti 3.74 2.16 0.00", "N 0.75 0.43 1.29", "Ti 2.24 1.30 2.48", "N 3.74 2.16 3.70", "Ti 0.75 0.43 4.94", "N 2.24 1.30 6.15", "Ti 3.74 2.16 7.36", "N 0.75 0.43 8.61", "Ti 2.24 1.30 9.83", "N 3.74 2.16 11.01", "Ti 0.75 0.43 12.31", "N 3.74 2.16 13.60", "Ti 2.24 1.30 14.79", "N 0.75 0.43 16.01", "Ti 3.74 2.16 17.25", "N 2.24 1.30 18.46", "Ti 0.75 0.43 19.67", "N 3.74 2.16 20.91", "Ti 2.24 1.30 22.14", "N 0.75 0.43 23.32"]}, "notes_on_the_results": {"doubts": ["On average its cut runs about 3 Å to one side of the boundary's plane, so one face may keep most or all of the boundary.", "In r²SCAN, PBEsol and RPBE the cleaved cell is spin-polarised."]}, "run_times": ["search for the boundary's low forms, on the learned potential NEP89 (in LAMMPS) and the learned potential PET-MAD, 2 runs: 455 to 504 s each on 16 vCPUs (AMD EPYC).", "r²SCAN relaxation of the bulk, in our DFT code (2 atoms): 16 s on 16 vCPUs (AMD EPYC).", "r²SCAN relaxation of one form of the boundary, with single points of it and of the perfect crystal, in our DFT code (20 atoms): 38 s on 8 vCPUs (AMD EPYC).", "choice of the supercell (180 atoms): 2 s on 16 vCPUs (AMD EPYC).", "r²SCAN relaxation of the boundary's supercell, in our DFT code, 2 runs (180 atoms): 28 to 118 s each on 16 vCPUs (AMD EPYC).", "search for the weakest cut, on the learned potential PET-MAD, 2 runs (20 to 80 atoms): 17 to 29 s each on 16 vCPUs (Intel Xeon).", "r²SCAN relaxation and single point of the cleaved cell, in our DFT code, 3 runs (12 to 20 atoms): 250 to 543 s each on 8 vCPUs (AMD EPYC, Intel Xeon).", "r²SCAN single points of the bicrystal and the perfect crystal, in our DFT code (10 atoms): 220 s on 8 vCPUs (AMD EPYC).", "search for the weakest cut, by annealing on broken bonds and then on the learned potential PET-MAD, 2 runs (20 to 80 atoms): 37 to 62 s each on 16 vCPUs (Intel Xeon).", "r²SCAN relaxation and single point of the cleaved cell, in our DFT code, 2 runs (80 atoms): 100 to 109 s each on one H100.", "r²SCAN single point of the bicrystal, on the k-points of its wider cleaved cell, in our DFT code (20 atoms): 53 s on 8 vCPUs (AMD EPYC).", "PBEsol relaxation of the bulk, in our DFT code (2 atoms): 14 s on 16 vCPUs (AMD EPYC).", "PBEsol single points of the bicrystal and the perfect crystal, in our DFT code (10 atoms): 92 s on 8 vCPUs (AMD EPYC).", "PBEsol single point of the cleaved cell, in our DFT code (80 atoms): 35 s on one H100.", "PBEsol single point of the bicrystal, on the k-points of its wider cleaved cell, in our DFT code (20 atoms): 27 s on 8 vCPUs (AMD EPYC).", "RPBE relaxation of the bulk, in our DFT code (2 atoms): 17 s on 16 vCPUs (AMD EPYC).", "RPBE single points of the bicrystal and the perfect crystal, in our DFT code (10 atoms): 98 s on 8 vCPUs (AMD EPYC).", "RPBE single point of the cleaved cell, in our DFT code (80 atoms): 35 s on one H100.", "RPBE single point of the bicrystal, on the k-points of its wider cleaved cell, in our DFT code (20 atoms): 27 s on 8 vCPUs (AMD EPYC).", "search for the perfect crystal's weakest flat cut, on the learned potential PET-MAD (12 atoms): 21 s on 8 vCPUs (Intel Xeon)."]}